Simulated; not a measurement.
{"material": "Pm-3m TbMg(110) on F-43m BN(110)", "family": "metals on semiconductors and insulators", "design": {"substrate": "BN F-43m", "film": "TbMg", "fit": 1}, "method": "One abrupt interface between two stoichiometric slabs in vacuum, at 0 K, with the film strained to the substrate. Indices are on the axes of each space group's standard setting. Each crystal was relaxed beforehand in r²SCAN+rVV10 in VASP. The learned potential PET-MAD ranked its faces and endings, and with D3 chose the arrangement, and but for magnetic metals and some other magnets set the film's thinning and inner displacements and each slab's far face, which DFT holds as they are. r²SCAN+rVV10 in our DFT code (PAW, 480 eV, dipole correction) relaxed up to 6 Å on each side of the interface, and the same atoms of each slab alone, for up to three pairs of endings. The values are those of the pair with the highest work of separation less the cost of its two cuts, which is the potential's less what the bare slabs gain in DFT. Band edges are those of the unstrained bulk crystals in HSE06, plus any spin–orbit shift from r²SCAN in VASP, lined up by the atoms' potentials in each slab's middle, and followed to the interface along any field there.", "check_against_measurements": {"summary": "The barriers were compared with published measurements on 249 pairs, whatever face was measured and with a pair's two barriers related by its measured gap, and were 0.45 eV off for electrons and 0.53 for holes (root mean square), with the largest misses on wide gaps. Their differences between two substrates under one metal beat predicting none, though for electrons only narrowly without the gaps of over 5 eV, but those between two metals on one substrate didn't: they were 0.44 eV off against 0.38, though 70% of those measured at 0.2 eV or more had the right sign. The works were compared with those of 62 pairs, mostly from liquid drops on ceramics or glass and then raised by 28% (the median by which the solid metals' calculated surface energies exceed their liquids' measured surface tensions), and were 0.76 J/m² too high on average, most of all on nitrides, SiC and diamond, and their differences were worse than predicting none (1.04 against 0.54 J/m²). The dipole is unchecked. Where two metals' barriers were calculated to differ by 0.65 eV or more, the measured difference was typically a third of that, so a ranking of metals is the calculation's, and may not hold in real contacts. The 25 electron barriers that were calculated at 0.6 eV or less, with 1.5 eV or more for holes, were 0.5 eV too low on average. About a fifth of the library was added after this comparison: most of its magnets, ordered alloys and semimetals, every crystal of over 24 atoms, and those with Pr, Nd or a noble gas. Eleven electron barriers with those metals, seven of them Cr's, were then 0.77 eV off, or 0.43 without Cr on BN, which was 2.2 eV too low. Three more were stopped unfinished.", "properties": {"electron barrier": {"bar": "missed, with an error in a change of substrate of 0.63 eV, against a bar of 0.40 and 1.31 for predicting no change", "least_change_taken_as_resolved": "0.65 eV"}, "hole barrier": {"bar": "missed, with an error in a change of substrate of 0.80 eV, against a bar of 0.40 and 1.71 for predicting no change", "least_change_taken_as_resolved": "0.8 eV"}}, "failed": {"a barrier's change between two metals on one substrate": "an error of 0.44 eV, against a bar of 0.40 and 0.38 for predicting no change", "work of separation": "an error in a change of 1.04 J/m², against a bar of 0.45 and 0.54 for predicting no change"}}, "known_limit": "Against measurements of liquid metals on crystals with a gap, this method's works of separation did worse than predicting no change. They are those of ideal, clean faces, and can be many times the measured ones, above all on diamond, SiC and nitrides. Where our DFT code holds a lanthanide's 4f shell in the core, it uses pslibrary's PAW files with an added f projector. That projector was set by agreement with VASP, so a repeat in VASP isn't wholly independent. Our DFT code often warns that a k-mesh, which is shifted off Γ, lacks the crystal's symmetry. For 107 bulk crystals with that warning, the HSE06 gaps were within 0.1 eV of VASP's. Its effect on the slabs is untested.", "warnings": ["The 4f electrons of Tb are held in the core, as for a trivalent atom, by pslibrary's PAW files with an added f projector that was set by agreement with VASP.", "Nothing tests how far the two crystals would react in time, or whether this interface could be grown. Other faces, endings or oxygen contents can give very different values."], "substrate": {"formula": "BN", "space_group": "F-43m", "lattice_lengths_A": [3.611, 3.611, 3.611], "face": "(110)", "cells_in_the_ending": 1, "outer_planes_before_relaxing": "BN, BN at 1.3 Å, BN at 2.6 Å", "on_the_relaxed_bare_face": "each element's outermost atom lies at a depth of 0.0 Å for N and 0.2 Å for B", "hse06_gap_eV": 5.79, "r2scan_rvv10_gap_without_spin_orbit_coupling_eV": 4.96, "spin_orbit_coupling_included": false, "bare_ionisation_energy_eV": 7.94, "bare_electron_affinity_eV": 2.15}, "film": {"formula": "TbMg", "space_group": "Pm-3m", "lattice_lengths_A": [3.788, 3.788, 3.788], "face": "(110)", "cells_in_the_ending": 1, "outer_planes_before_relaxing": "TbMg, TbMg at 2.7 Å", "on_the_relaxed_bare_face": "each element's outermost atom lies at a depth of 0.0 Å for Mg and 0.3 Å for Tb", "note": "The lattice lengths are the unstrained crystal's, and the bare levels the strained film's.", "bare_work_function_eV": 3.67}, "fit": "4 cells of TbMg(110) on 9 of BN(110), with [001] along [1-1-4], in 83.0 Å² and 238 atoms; the film is strained by +1.1% and +1.1% in the plane and −0.4% along its normal", "values": {"electron_barrier_eV": 2.49, "hole_barrier_eV": 3.31, "work_of_separation_J_per_m2": 1.65, "shortest_distance_across_A": 2.13, "interface_dipole_eV": -0.96}, "standard_errors": {}, "definitions": {"electron_barrier_eV": "The substrate's conduction edge less the Fermi level.", "hole_barrier_eV": "The Fermi level less the substrate's valence edge.", "work_of_separation_J_per_m2": "The energy to part the interface into two relaxed slabs, with the film still strained.", "shortest_distance_across_A": "The shortest distance between an atom of the substrate and one of the film.", "interface_dipole_eV": "How far joining raises the film's levels against the substrate's, from where a common vacuum level puts them."}, "search": ["the learned potential PET-MAD, with D3's dispersion, relaxed 32 placings, and has a work of separation of 1.51 J/m² for this one", "BN ends, before relaxing and in one cell of its face, in BN, BN at 1.3 Å, BN at 2.6 Å", "TbMg ends, before relaxing and in one cell of its face, in TbMg, TbMg at 2.7 Å", "the potential has no spin, and was given Y in place of Tb"], "other_endings": [], "bonding": "shortest distance across 2.13 Å (Mg–N, the film's atom first); contacts within 1.17 times their covalent radii and 0.7 Å of both atoms' shortest: Mg–N 4.8 per nm² at 2.13–2.47 Å, Tb–N 9.6 per nm² at 2.28–3.10 Å, Mg–B 6.0 per nm² at 2.51–2.59 Å, Tb–B 9.6 per nm² at 2.57–3.10 Å", "structure": {"cell_A": [[2.553, 7.221, 0.0], [-10.212, 3.611, 0.0], [0.0, 0.0, 40.32]], "symbols": "B N B N B N B N B N B N B N B N B N B N B N B N B N B N B N B N B N B N B N B N B N B N B N B N B N B N B N B N B N B N B N B N B N B N B N B N B N B N B N B N B N B N B N B N B N B N B N B N B N B N B N B N B N B N B N B N B N B N B N B N B N B N B N B N B N B N B N B N B N B N B N B N B N B N B N B N B N B N B N B N B N B N B N B N B N B N B N B N B N B N B N B N B N B N B N B N B N B N B N Tb Mg Tb Mg Tb Mg Tb Mg Tb Mg Tb Mg Tb Mg Tb Mg Tb Mg Tb Mg Tb Mg Tb Mg Tb Mg Tb Mg Tb Mg Tb Mg Tb Mg Tb Mg Tb Mg Tb Mg", "substrate_atoms": 198, "positions_from_the_learned_potential_A": [[-7.66, 7.03, 7.62], [-6.38, 6.38, 7.4], [-6.38, 5.41, 8.62], [-7.66, 4.53, 8.64], [-7.66, 3.61, 9.96], [-6.38, 6.32, 9.95], [-6.38, 5.42, 11.22], [-7.66, 4.51, 11.22], [-7.66, 7.22, 12.49], [-6.38, 6.32, 12.49], [-6.38, 5.42, 13.77], [-7.66, 4.51, 13.77], [-7.66, 3.61, 15.05], [-6.38, 6.32, 15.05], [-6.38, 5.42, 16.32], [-7.66, 4.51, 16.32], [-7.66, 3.61, 17.57], [-6.38, 6.32, 17.6], [-6.38, 5.41, 18.86], [-7.66, 4.55, 18.89], [-7.66, 3.51, 20.03], [-6.37, 6.42, 20.12], [-7.66, 10.64, 7.62], [-6.38, 9.99, 7.4], [-6.38, 9.02, 8.62], [-7.66, 8.14, 8.64], [-7.66, 7.22, 9.96], [-6.38, 9.93, 9.95], [-6.38, 9.03, 11.22], [-7.66, 8.12, 11.22], [-10.21, 3.61, 12.49], [-6.38, 9.93, 12.49], [-6.38, 9.03, 13.77], [-7.66, 8.12, 13.77], [-7.66, 7.22, 15.05], [-6.38, 9.93, 15.05], [-6.38, 9.03, 16.32], [-7.66, 8.12, 16.32], [-7.66, 7.22, 17.56], [-6.38, 9.94, 17.6], [-6.37, 9.05, 18.88], [-7.65, 8.17, 18.88], [-7.65, 7.12, 19.93], [-6.37, 9.92, 20.15], [-5.11, 7.03, 7.62], [-3.83, 6.38, 7.4], [-3.83, 5.41, 8.62], [-5.11, 4.53, 8.64], [-5.11, 3.61, 9.96], [-3.83, 6.32, 9.95], [-3.83, 5.42, 11.22], [-5.11, 4.51, 11.22], [-5.11, 7.22, 12.49], [-3.83, 6.32, 12.49], [-3.83, 5.42, 13.77], [-5.11, 4.51, 13.77], [-5.11, 3.61, 15.05], [-3.83, 6.32, 15.05], [-3.83, 5.42, 16.32], [-5.11, 4.51, 16.32], [-5.11, 3.61, 17.58], [-3.83, 6.32, 17.6], [-3.85, 5.4, 18.85], [-5.11, 4.54, 18.89], [-5.1, 3.55, 20.1], [-3.87, 6.39, 20.14], [-7.66, 3.42, 7.62], [-6.38, 2.76, 7.4], [-3.83, 9.02, 8.62], [-5.11, 8.14, 8.64], [-5.11, 7.22, 9.96], [-6.38, 2.71, 9.95], [-3.83, 9.03, 11.22], [-5.11, 8.12, 11.22], [-7.66, 3.61, 12.49], [-6.38, 2.71, 12.49], [-3.83, 9.03, 13.77], [-5.11, 8.12, 13.77], [-5.11, 7.22, 15.05], [-6.38, 2.71, 15.05], [-3.83, 9.03, 16.32], [-5.11, 8.12, 16.32], [-5.11, 7.23, 17.55], [-6.38, 2.72, 17.59], [-3.82, 9.04, 18.86], [-5.1, 8.18, 18.85], [-5.11, 7.13, 19.86], [-6.37, 2.73, 20.11], [-2.55, 7.03, 7.62], [-1.28, 6.38, 7.4], [-1.28, 5.41, 8.62], [-2.55, 4.53, 8.64], [-2.55, 3.61, 9.96], [-1.28, 6.32, 9.95], [-1.28, 5.42, 11.22], [-2.55, 4.51, 11.22], [-2.55, 7.22, 12.49], [-1.28, 6.32, 12.49], [-1.28, 5.42, 13.77], [-2.55, 4.51, 13.77], [-2.55, 3.61, 15.05], [-1.28, 6.32, 15.05], [-1.28, 5.42, 16.32], [-2.55, 4.51, 16.32], [-2.56, 3.6, 17.56], [-1.28, 6.32, 17.6], [-1.29, 5.42, 18.85], [-2.56, 4.54, 18.87], [-2.54, 3.47, 19.91], [-1.31, 6.31, 20.17], [-5.11, 3.42, 7.62], [-3.83, 2.76, 7.4], [-3.83, 1.8, 8.62], [-2.55, 8.14, 8.64], [-2.55, 7.22, 9.96], [-3.83, 2.71, 9.95], [-3.83, 1.81, 11.22], [-2.55, 8.12, 11.22], [-5.11, 3.61, 12.49], [-3.83, 2.71, 12.49], [-3.83, 1.81, 13.77], [-2.55, 8.12, 13.77], [-2.55, 7.22, 15.05], [-3.83, 2.71, 15.05], [-3.83, 1.81, 16.32], [-2.55, 8.12, 16.32], [-2.55, 7.22, 17.57], [-3.83, 2.71, 17.62], [-3.81, 1.8, 18.91], [-2.54, 8.15, 18.91], [-2.57, 7.05, 19.93], [-3.79, 2.77, 20.17], [-0.0, 3.42, 7.62], [-8.94, 6.38, 7.4], [-8.94, 5.41, 8.62], [-0.0, 0.92, 8.64], [-7.66, 10.83, 9.96], [-8.94, 6.32, 9.95], [-8.94, 5.42, 11.22], [0.0, 0.9, 11.22], [0.0, 3.61, 12.49], [-8.94, 6.32, 12.49], [-8.94, 5.42, 13.77], [0.0, 0.9, 13.77], [-7.66, 10.83, 15.05], [-8.94, 6.32, 15.05], [-8.94, 5.42, 16.32], [0.0, 0.9, 16.32], [-10.21, 3.61, 17.58], [-8.94, 6.32, 17.6], [-8.93, 5.4, 18.86], [0.01, 0.92, 18.91], [-7.64, 10.75, 20.12], [-8.92, 6.4, 20.17], [-0.0, 7.03, 7.62], [1.28, 6.38, 7.4], [1.28, 5.41, 8.62], [-0.0, 4.53, 8.64], [0.0, 3.61, 9.96], [1.28, 6.32, 9.95], [1.28, 5.42, 11.22], [0.0, 4.51, 11.22], [0.0, 7.22, 12.49], [1.28, 6.32, 12.49], [1.28, 5.42, 13.77], [0.0, 4.51, 13.77], [0.0, 3.61, 15.05], [1.28, 6.32, 15.05], [1.28, 5.42, 16.32], [0.0, 4.51, 16.32], [0.01, 3.61, 17.56], [1.28, 6.33, 17.62], [1.28, 5.44, 18.89], [0.01, 4.54, 18.89], [0.02, 3.46, 19.9], [1.26, 6.32, 20.22], [-2.55, 3.42, 7.62], [-1.28, 2.76, 7.4], [-1.28, 1.8, 8.62], [-2.55, 0.92, 8.64], [0.0, 7.22, 9.96], [-1.28, 2.71, 9.95], [-1.28, 1.81, 11.22], [0.0, 8.12, 11.22], [-2.55, 3.61, 12.49], [-1.28, 2.71, 12.49], [-1.28, 1.81, 13.77], [-2.55, 0.9, 13.77], [0.0, 7.22, 15.05], [-1.28, 2.71, 15.05], [-1.28, 1.81, 16.32], [-2.55, 0.9, 16.32], [0.0, 7.23, 17.58], [-1.27, 2.71, 17.61], [-1.26, 1.78, 18.86], [-2.54, 0.92, 18.92], [-0.03, 7.11, 20.09], [-1.25, 2.8, 20.21], [-6.56, 2.75, 32.75], [-3.36, 3.66, 32.92], [-4.01, 1.85, 30.26], [-5.92, 4.56, 30.17], [-6.56, 2.75, 27.55], [-3.37, 3.66, 27.55], [-3.98, 1.85, 25.01], [-5.93, 4.55, 24.98], [-6.67, 2.73, 22.33], [-3.6, 3.48, 22.34], [-1.45, 0.95, 32.75], [-8.47, 5.46, 32.92], [-9.11, 3.66, 30.26], [-0.81, 2.75, 30.17], [-1.46, 0.95, 27.55], [-8.48, 5.46, 27.55], [-9.16, 3.71, 24.87], [-0.78, 2.85, 24.78], [-1.44, 1.09, 22.15], [-8.52, 5.31, 21.98], [-5.28, 6.36, 32.75], [-2.09, 7.27, 32.92], [-2.73, 5.46, 30.26], [-4.64, 8.17, 30.17], [-5.29, 6.36, 27.55], [-2.1, 7.27, 27.55], [-2.74, 5.41, 24.92], [-4.66, 8.1, 24.93], [-5.26, 6.13, 22.24], [-2.06, 7.39, 22.55], [-0.18, 4.56, 32.75], [-7.19, 9.07, 32.92], [-7.84, 7.27, 30.26], [0.46, 6.36, 30.17], [-0.18, 4.56, 27.55], [-7.2, 9.07, 27.55], [-7.86, 7.31, 24.76], [0.41, 6.38, 24.84], [-0.25, 4.93, 22.04], [-7.2, 9.19, 22.05]], "relaxed_positions_A": [[-7.66, 7.03, 7.62], [-6.38, 6.38, 7.4], [-6.38, 5.41, 8.62], [-7.66, 4.53, 8.64], [-7.66, 3.61, 9.96], [-6.38, 6.32, 9.95], [-6.38, 5.42, 11.22], [-7.66, 4.51, 11.22], [-7.66, 7.22, 12.49], [-6.38, 6.32, 12.49], [-6.38, 5.42, 13.77], [-7.66, 4.51, 13.77], [-7.66, 3.61, 15.05], [-6.38, 6.32, 15.05], [-6.38, 5.42, 16.32], [-7.66, 4.51, 16.32], [-7.65, 3.61, 17.61], [-6.38, 6.32, 17.59], [-6.38, 5.41, 18.9], [-7.65, 4.53, 18.91], [-7.63, 3.52, 20.16], [-6.36, 6.41, 20.14], [-7.66, 10.64, 7.62], [-6.38, 9.99, 7.4], [-6.38, 9.02, 8.62], [-7.66, 8.14, 8.64], [-7.66, 7.22, 9.96], [-6.38, 9.93, 9.95], [-6.38, 9.03, 11.22], [-7.66, 8.12, 11.22], [-10.21, 3.61, 12.49], [-6.38, 9.93, 12.49], [-6.38, 9.03, 13.77], [-7.66, 8.12, 13.77], [-7.66, 7.22, 15.05], [-6.38, 9.93, 15.05], [-6.38, 9.03, 16.32], [-7.66, 8.12, 16.32], [-7.66, 7.22, 17.6], [-6.38, 9.93, 17.59], [-6.38, 9.04, 18.89], [-7.66, 8.14, 18.89], [-7.65, 7.17, 20.1], [-6.37, 9.9, 20.13], [-5.11, 7.03, 7.62], [-3.83, 6.38, 7.4], [-3.83, 5.41, 8.62], [-5.11, 4.53, 8.64], [-5.11, 3.61, 9.96], [-3.83, 6.32, 9.95], [-3.83, 5.42, 11.22], [-5.11, 4.51, 11.22], [-5.11, 7.22, 12.49], [-3.83, 6.32, 12.49], [-3.83, 5.42, 13.77], [-5.11, 4.51, 13.77], [-5.11, 3.61, 15.05], [-3.83, 6.32, 15.05], [-3.83, 5.42, 16.32], [-5.11, 4.51, 16.32], [-5.11, 3.61, 17.61], [-3.83, 6.31, 17.59], [-3.86, 5.39, 18.88], [-5.11, 4.53, 18.9], [-5.1, 3.57, 20.2], [-3.87, 6.37, 20.12], [-7.66, 3.42, 7.62], [-6.38, 2.76, 7.4], [-3.83, 9.02, 8.62], [-5.11, 8.14, 8.64], [-5.11, 7.22, 9.96], [-6.38, 2.71, 9.95], [-3.83, 9.03, 11.22], [-5.11, 8.12, 11.22], [-7.66, 3.61, 12.49], [-6.38, 2.71, 12.49], [-3.83, 9.03, 13.77], [-5.11, 8.12, 13.77], [-5.11, 7.22, 15.05], [-6.38, 2.71, 15.05], [-3.83, 9.03, 16.32], [-5.11, 8.12, 16.32], [-5.11, 7.22, 17.56], [-6.38, 2.71, 17.59], [-3.81, 9.04, 18.9], [-5.1, 8.16, 18.84], [-5.11, 7.1, 19.84], [-6.36, 2.69, 20.11], [-2.55, 7.03, 7.62], [-1.28, 6.38, 7.4], [-1.28, 5.41, 8.62], [-2.55, 4.53, 8.64], [-2.55, 3.61, 9.96], [-1.28, 6.32, 9.95], [-1.28, 5.42, 11.22], [-2.55, 4.51, 11.22], [-2.55, 7.22, 12.49], [-1.28, 6.32, 12.49], [-1.28, 5.42, 13.77], [-2.55, 4.51, 13.77], [-2.55, 3.61, 15.05], [-1.28, 6.32, 15.05], [-1.28, 5.42, 16.32], [-2.55, 4.51, 16.32], [-2.56, 3.59, 17.57], [-1.27, 6.31, 17.6], [-1.29, 5.41, 18.89], [-2.55, 4.52, 18.88], [-2.54, 3.44, 19.91], [-1.31, 6.32, 20.17], [-5.11, 3.42, 7.62], [-3.83, 2.76, 7.4], [-3.83, 1.8, 8.62], [-2.55, 8.14, 8.64], [-2.55, 7.22, 9.96], [-3.83, 2.71, 9.95], [-3.83, 1.81, 11.22], [-2.55, 8.12, 11.22], [-5.11, 3.61, 12.49], [-3.83, 2.71, 12.49], [-3.83, 1.81, 13.77], [-2.55, 8.12, 13.77], [-2.55, 7.22, 15.05], [-3.83, 2.71, 15.05], [-3.83, 1.81, 16.32], [-2.55, 8.12, 16.32], [-2.55, 7.21, 17.59], [-3.83, 2.7, 17.6], [-3.82, 1.8, 18.92], [-2.54, 8.12, 18.9], [-2.58, 7.06, 19.96], [-3.78, 2.76, 20.13], [-0.0, 3.42, 7.62], [-8.94, 6.38, 7.4], [-8.94, 5.41, 8.62], [-0.0, 0.92, 8.64], [-7.66, 10.83, 9.96], [-8.94, 6.32, 9.95], [-8.94, 5.42, 11.22], [0.0, 0.9, 11.22], [0.0, 3.61, 12.49], [-8.94, 6.32, 12.49], [-8.94, 5.42, 13.77], [0.0, 0.9, 13.77], [-7.66, 10.83, 15.05], [-8.94, 6.32, 15.05], [-8.94, 5.42, 16.32], [0.0, 0.9, 16.32], [-10.2, 3.6, 17.6], [-8.94, 6.32, 17.6], [-8.92, 5.39, 18.89], [0.01, 0.89, 18.89], [-7.62, 10.72, 20.11], [-8.93, 6.37, 20.16], [-0.0, 7.03, 7.62], [1.28, 6.38, 7.4], [1.28, 5.41, 8.62], [-0.0, 4.53, 8.64], [0.0, 3.61, 9.96], [1.28, 6.32, 9.95], [1.28, 5.42, 11.22], [0.0, 4.51, 11.22], [0.0, 7.22, 12.49], [1.28, 6.32, 12.49], [1.28, 5.42, 13.77], [0.0, 4.51, 13.77], [0.0, 3.61, 15.05], [1.28, 6.32, 15.05], [1.28, 5.42, 16.32], [0.0, 4.51, 16.32], [0.0, 3.6, 17.57], [1.28, 6.32, 17.61], [1.29, 5.43, 18.91], [0.0, 4.53, 18.89], [0.01, 3.4, 19.89], [1.26, 6.35, 20.22], [-2.55, 3.42, 7.62], [-1.28, 2.76, 7.4], [-1.28, 1.8, 8.62], [-2.55, 0.92, 8.64], [0.0, 7.22, 9.96], [-1.28, 2.71, 9.95], [-1.28, 1.81, 11.22], [0.0, 8.12, 11.22], [-2.55, 3.61, 12.49], [-1.28, 2.71, 12.49], [-1.28, 1.81, 13.77], [-2.55, 0.9, 13.77], [0.0, 7.22, 15.05], [-1.28, 2.71, 15.05], [-1.28, 1.81, 16.32], [-2.55, 0.9, 16.32], [0.0, 7.22, 17.61], [-1.28, 2.7, 17.59], [-1.27, 1.75, 18.88], [-2.55, 0.9, 18.9], [-0.03, 7.13, 20.13], [-1.26, 2.72, 20.15], [-6.42, 2.69, 32.71], [-3.23, 3.6, 32.88], [-3.87, 1.79, 30.21], [-5.78, 4.5, 30.12], [-6.43, 2.69, 27.5], [-3.24, 3.6, 27.5], [-3.87, 1.79, 24.95], [-5.83, 4.54, 24.97], [-6.49, 2.77, 22.38], [-3.51, 3.31, 22.23], [-1.32, 0.89, 32.71], [-8.34, 5.4, 32.88], [-8.98, 3.6, 30.21], [-0.68, 2.69, 30.12], [-1.32, 0.89, 27.5], [-8.34, 5.4, 27.5], [-9.02, 3.65, 24.81], [-0.64, 2.77, 24.76], [-1.28, 1.03, 22.12], [-8.38, 5.28, 21.92], [-5.15, 6.3, 32.71], [-1.95, 7.21, 32.88], [-2.6, 5.4, 30.21], [-4.51, 8.11, 30.12], [-5.15, 6.3, 27.5], [-1.96, 7.21, 27.5], [-2.62, 5.32, 24.84], [-4.55, 8.03, 24.85], [-5.14, 5.95, 22.17], [-1.8, 7.34, 22.37], [-0.04, 4.5, 32.71], [-7.06, 9.01, 32.88], [-7.7, 7.21, 30.21], [0.6, 6.3, 30.12], [-0.05, 4.5, 27.5], [-7.07, 9.01, 27.5], [-7.72, 7.28, 24.65], [0.55, 6.32, 24.77], [0.08, 4.9, 21.97], [-6.99, 9.08, 21.99]], "largest_force_eV_per_A": 0.101}, "run_times": ["structure search with the learned potential PET-MAD and D3 (238 atoms): 1,049 s on 16 vCPUs (AMD EPYC).", "r²SCAN+rVV10 potentials and edges of a bulk crystal in our DFT code (2 atoms): 5 s on 16 vCPUs (AMD EPYC).", "HSE06 band edges of a bulk crystal in our DFT code (2 atoms): 6 s on 16 vCPUs (AMD EPYC).", "r²SCAN+rVV10 relaxation of a slab in our DFT code, 4 runs (40 to 238 atoms): 32 to 1,196 s each on 16 vCPUs (AMD EPYC).", "r²SCAN+rVV10 single point of a slab in our DFT code, 3 runs (40 to 238 atoms): 25 to 373 s each on 16 vCPUs (AMD EPYC)."]}